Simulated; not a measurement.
{"property": "nucleation of a metal on a surface: a small cluster, flat against heaped", "metal": "Zn", "atoms": 4, "substrate": "bare β-Mo₂N(001)", "series": ["Zn clusters on bare β-Mo₂N(001), by the number of atoms", "Clusters of 4 atoms on bare β-Mo₂N(001), by the metal", "Clusters of 4 Zn atoms, by the substrate"], "slab": "The slab was cut from the bulk crystal, with 4 atomic layers. The lowest 2 are held at the bulk's places. Its cell has 96 atoms. In r²SCAN+rVV10 this slab is slightly lower with weak magnetic moments, which may be an artefact of the functional.", "method": "Plane-wave PAW DFT, with a dipole correction, a 3×3 k-mesh and 0.15 eV of Gaussian smearing, from which the energies are extrapolated to none. PBEsol (cutoff 510 eV) chose the structures. r²SCAN+rVV10 (510 eV) and RPBE (510 eV) relaxed those again wherever they give a value, with no wider search. All are on r²SCAN+rVV10's lattice. In the DFT code each final energy had a search for lower electronic states with collinear spins, which doesn't try every magnetic order. There is no spin–orbit, zero-point or thermal term, and no vibrations were calculated. The free atom is in each method's lowest state, which needn't be the real atom's.", "search": "The learned potentials PET-MAD-S v1.6.0 and PET-OMat-S v1.0.0 (with D3) and a third one relaxed 490 random, grown and altered starts, and any that split or came within 4.3 Å of its periodic image was dropped. PBEsol at 450 eV on a 2×2 k-mesh shifted off Γ began to relax 18 of their low structures, and went on with 6, of which 2 had the full settings. A potential also chose some of the relaxations' steps, but every structure here ends on DFT's own forces (at most 0.06 eV/Å, or 0.08 in the other relaxed methods).", "definitions": "A cluster is heaped if an atom sits on top of others, or stands over 1.2 Å above one and clearly further from the slab, so an upright one counts. Any other is called flat, and can be tilted, puckered or even three-dimensional. Either may be a saddle. One under which a bond of the slab has parted counts apart, as reacted. Reactions, alloying and defects weren't searched for. But for their difference, the energies are of the lower of flat and heaped, and a positive binding is a gain.", "known_errors": "This method missed our own marks against measurements. In r²SCAN+rVV10, dimers' binding on metals had a median error of 47% (0.09 eV; always guessing the measured median gives 34%), too strong in 6 of 14, with the right sign in 10 of 11 changes over 0.1 eV. Lone atoms' binding, nearly all on metals, had a median error of 26% (0.53 eV; always guessing the measured median gives 15%), too strong in 21 of 26, with the right sign in 48 of 62 changes over 0.1 eV. Whether the flat cluster of six is the lower gave the observed wetting in 50 of 59 pairs, and wrongly said 'wets' in 9 and 'does not wet' in 0, while guessing that metals alone are wetted gets 50. No nitride, silica or passivated face was among these. A search of twice the effort from another seed, on 25 random pairs of this sort, ended over 0.1 eV lower for 8 of 129 structures and as much higher for 1 (by at most 1.2 eV, or 11% of that one's binding against free atoms). It found 6 forms that the first hadn't, and missed 3. With a denser mesh (and a metal one layer thicker) or a wider sheet, the binding per atom of 12 clusters of four against free atoms moved by at most 0.09 eV (2%). Heaped less flat moved by at most 0.11 eV (10% of its mean size), but for one case whose new search missed the lowest heap, by 2.0 eV.", "doubts": ["Some of these results are doubtful; see the notes after them."], "energies_eV": {"binding per atom, against lone adatoms": {"PBEsol": 0.06, "r²SCAN+rVV10": 0.11, "RPBE": 0.09}, "binding of the last atom, against a lone adatom": {"PBEsol": 0.36, "r²SCAN+rVV10": 0.4, "RPBE": 0.35}, "energy per atom over the bulk metal": {"PBEsol": -0.26, "r²SCAN+rVV10": -0.22, "RPBE": -0.17}, "binding per atom, against free atoms": {"PBEsol": 1.84, "r²SCAN+rVV10": 1.91, "RPBE": 0.92}, "binding against two clusters, of 2 and 2 atoms": {"PBEsol": 1.28, "r²SCAN+rVV10": 1.22, "RPBE": 1.1}}, "agreement_on_the_sign": {"binding per atom, against lone adatoms": "all 3 methods agree"}, "changes_of_form": ["In RPBE the heaped cluster fell apart.", "Of the heaped structures that PBEsol followed, 7 became flat. So the one that is given may be barely stable, or a saddle."], "structures_in_PBEsol": {"surface_cell_ang": [[12.01, 0.0], [0.0, 12.01]], "flat": {"shape": "planar", "raised_atoms": 0, "distances_between_neighbours_ang": [2.83, 2.88, 2.88], "each_atom's_nearest_in_the_slab_ang": ["Mo 2.61, Mo 2.65, Mo 2.70, Mo 2.76", "Mo 2.62, Mo 2.64, Mo 2.69, Mo 2.76", "N 2.09", "Mo 2.63, Mo 2.63, Mo 2.70, Mo 2.75"], "heights_over_the_clean_slab's_highest_atom_but_H_ang": [1.36, 1.36, 1.7, 1.34], "largest_move_of_a_slab_atom_but_H_ang": 0.39, "bader_charge_e": -0.26, "atoms'_Hirshfeld_moments_muB": [0.0, 0.0, 0.0, 0.0], "moment_of_the_cell_muB": 0.0, "work_function_eV": 4.16, "binding_within_the_cluster_lifted_off_and_frozen_eV": 0.62, "binding_of_that_frozen_cluster_to_the_slab_eV": 6.74, "distance_to_its_periodic_image_ang": 6.3, "atoms_from_its_middle_ang": ["Zn -0.76 2.87 -0.08", "Zn 2.14 -0.03 -0.08", "Zn -0.67 0.01 0.26", "Zn -0.71 -2.85 -0.10"], "nearest_slab_atoms_ang": ["N -0.75 0.01 -1.83", "Mo 0.85 1.58 -1.69", "Mo 0.77 -1.49 -1.80", "Mo -2.34 -1.53 -1.69", "Mo -2.24 1.49 -1.79", "Mo 3.74 -1.46 -1.70", "Mo 0.74 -4.47 -1.70", "Mo -2.23 4.46 -1.69", "Mo -2.20 -4.46 -1.74", "Mo 0.72 4.49 -1.75", "Mo 3.75 1.46 -1.75", "N -3.81 3.02 -1.46", "N 2.33 -3.06 -1.51", "N -3.82 -3.01 -1.43"]}, "heaped": {"shape": "planar", "raised_atoms": 1, "distances_between_neighbours_ang": [2.46, 2.63, 2.64, 3.26], "each_atom's_nearest_in_the_slab_ang": ["N 2.12", "N 2.12", "Mo 2.68, Mo 2.69, Mo 2.73, Mo 2.73", "Mo 4.60"], "heights_over_the_clean_slab's_highest_atom_but_H_ang": [1.8, 1.8, 1.38, 3.84], "largest_move_of_a_slab_atom_but_H_ang": 0.28, "bader_charge_e": 0.08, "atoms'_Hirshfeld_moments_muB": [0.0, 0.0, 0.0, 0.0], "moment_of_the_cell_muB": 0.0, "work_function_eV": 4.04, "binding_within_the_cluster_lifted_off_and_frozen_eV": 0.69, "binding_of_that_frozen_cluster_to_the_slab_eV": 4.19, "distance_to_its_periodic_image_ang": 6.8, "atoms_from_its_middle_ang": ["Zn 0.13 -2.58 -0.41", "Zn -0.14 2.61 -0.41", "Zn 0.00 0.01 -0.82", "Zn 0.00 -0.05 1.64"], "nearest_slab_atoms_ang": ["N 0.00 3.02 -2.49", "N 0.01 -3.00 -2.48", "Mo -1.58 1.43 -2.46", "Mo 1.58 -1.41 -2.46", "Mo 1.50 1.51 -2.55", "Mo -1.49 -1.49 -2.54", "Mo -1.49 4.50 -2.54", "Mo 1.49 -4.47 -2.54", "Mo 1.55 4.57 -2.47", "Mo -1.54 -4.54 -2.47", "N 3.09 0.03 -2.22", "N -3.09 -0.01 -2.22"]}}, "lone_adatom": {"binding_against_the_free_atom_eV": {"PBEsol": 1.78, "r²SCAN+rVV10": 1.8, "RPBE": 0.83}, "in_PBEsol": {"each_atom's_nearest_in_the_slab_ang": ["Mo 2.65, Mo 2.65, Mo 2.66, Mo 2.66"], "heights_over_the_clean_slab's_highest_atom_but_H_ang": [1.3], "largest_move_of_a_slab_atom_but_H_ang": 0.07, "bader_charge_e": -0.14, "atoms'_Hirshfeld_moments_muB": [0.0], "moment_of_the_cell_muB": 0.0, "work_function_eV": 4.04}}, "free_atom's_unpaired_electrons": {"PBEsol": 0.0, "r²SCAN+rVV10": 0.0, "RPBE": 0.0}, "bulk_metal_cohesive_energy_eV": {"PBEsol": 1.58, "r²SCAN+rVV10": 1.69, "RPBE": 0.74}, "clean_slab_in_PBEsol": {"work_function_eV": 3.91}, "other_runs": "Those of the lone adatom, the clean slab and the other references are in this pair's record of two atoms, and each smaller cluster's in its own.", "notes_on_the_results": {"doubts": ["With 4 Zn, a heaped structure that was about 0.8 eV lower on the rough settings didn't keep that form as it was relaxed further. So the heaped one that is left lies high, and the energies that would rest on it are left out.", "The clean slab is magnetic in r²SCAN+rVV10, which may be an artefact, and the energies there include whatever of that magnetism the metal quenches."]}, "run_times": ["relaxations with a learned potential, and not DFT, 4 runs (100 atoms): 1 to 30 s each on one shared H100.", "search for a cluster's structures on the learned potential PET-MAD-S v1.6.0 (100 atoms): 893 s on 8 vCPUs (AMD EPYC).", "search for a cluster's structures on the learned potential PET-OMat-S v1.0.0 (100 atoms): 464 s on 8 vCPUs (Intel Xeon).", "PBEsol points of a first look at a cluster, in the DFT code, 5 runs (100 atoms): 10 to 13 s each on one H100.", "PBEsol points of a first look at a cluster (first steps chosen on PET-MAD-S v1.6.0, corrected to them), in the DFT code, 4 runs (100 atoms): 19 to 25 s each on one H100.", "PBEsol points of a first look at a cluster (first steps chosen on PET-OMat-S v1.0.0, corrected to them), in the DFT code, 9 runs (100 atoms): 17 to 32 s each on one H100.", "PBEsol points that relax a cluster (first steps chosen on PET-OMat-S v1.0.0, corrected to them), in the DFT code, 4 runs (100 atoms): 19 to 52 s each on one H100.", "PBEsol points that relax a cluster (first steps chosen on PET-MAD-S v1.6.0, corrected to them), in the DFT code (100 atoms): 54 s on one H100.", "PBEsol points that relax a cluster, in the DFT code (100 atoms): 14 s on one H100.", "PBEsol points that relax a cluster, with the search for lower states (first steps chosen on PET-OMat-S v1.0.0, corrected to them), in the DFT code (100 atoms): 46 s on one H100.", "PBEsol points that relax a cluster, with the search for lower states, in the DFT code (100 atoms): 37 s on one H100.", "r²SCAN+rVV10 points that relax a cluster, with the search for lower states (first steps chosen on PET-OMat-S v1.0.0, corrected to them), in the DFT code (100 atoms): 77 s on one H100.", "RPBE points that relax a cluster, with the search for lower states (first steps chosen on PET-OMat-S v1.0.0, corrected to them), in the DFT code (100 atoms): 52 s on one H100.", "PBEsol single points of a cluster lifted off its slab, with the search for lower states, in the DFT code, 2 runs (4 atoms): 8 to 11 s each on one H100.", "r²SCAN+rVV10 points that relax a cluster, with the search for lower states, in the DFT code (100 atoms): 71 s on one H100.", "RPBE points that relax a cluster, with the search for lower states, in the DFT code (100 atoms): 83 s on one H100."]}